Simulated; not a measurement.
{"formula": "Pt3IrTe8", "space_group": "C2/m", "property": "orbital make-up of the electronic states", "method": {"name": "r²SCAN+rVV10, with Löwdin's projections of the states", "program": "our DFT code", "known_error": "In our tests on 61 crystals, our DFT code and VASP agreed within 0.05 eV on a centre and 1 point on a share nine times in ten, but another choice of orbitals often changes a share by 10 to 60% of itself, and typically moves a centre by 0.1 eV, or by 0.3 for an early metal's d and 0.7 for a metal's p."}, "notes": ["Our DFT code projects the states on free atoms' orbitals, made orthogonal by Löwdin's method, and our own script averages over energy, so counts and shares are approximate.", "A shell's centre is the mean energy of the middle 80% of its filled states, over all its element's atoms, and its marks are the means around their 10% and 90% points. Its count includes its share of the bonds, so a formally empty shell has one too.", "Energies are from the Fermi level, and states are counted down to −12 eV, or −17 for Te 5s and Te 5p. A shell may have gaps between its marks, so its centre is a mean and needn't be a level. Weight in a distant band can pull a mark far out, and the centre too.", "Densities of states are of both spins, and are converged to about 5%, except beside narrow peaks and in dips. Those at the Fermi level are averaged over about 0.1 eV, so beside a steep edge they take in its tail.", "The rest of the states lies in shells that aren't named, such as most elements' outer s, or in no orbital, as between the atoms. Most metals' empty p shells aren't projected on, so their neighbours' counts and shares take in part of that weight.", "These states are calculated without spin–orbit coupling, which would split Ir 5d, Pt 5d and Te 5p."], "values": {"filled_shells": {"Pt 5d": {"electrons_per_atom": 8.8, "centre_eV": -4.23, "lower_mark_eV": -5.9, "upper_mark_eV": -2.4}, "Ir 5d": {"electrons_per_atom": 8.0, "centre_eV": -3.06, "lower_mark_eV": -5.5, "upper_mark_eV": -1.2}, "Te 5s": {"electrons_per_atom": 1.9, "centre_eV": -11.92, "lower_mark_eV": -13.3, "upper_mark_eV": -6.8}, "Te 5p": {"electrons_per_atom": 4.1, "centre_eV": -3.78, "lower_mark_eV": -6.4, "upper_mark_eV": -1.0}}, "states_at_the_fermi_level_per_eV_per_atom": 0.18, "mean_states_per_eV_per_atom_in_ranges_from_the_fermi_level": {"−1.5 to 0 eV": 0.46, "−0.3 to 0 eV": 0.19, "0 to 0.3 eV": 0.22, "0 to 1.5 eV": 0.45}, "shares_at_the_fermi_level_percent": {"Te 5p": 74, "Pt 5d": 12, "Ir 5d": 6, "Te 5s": 4, "the rest": 5}, "states_at_the_fermi_level_per_eV_per_atom_of_its_element": {"Pt 5d": 0.085, "Ir 5d": 0.13, "Te 5s": 0.01, "Te 5p": 0.2}}, "structure": {"cell": {"a": 10.624, "b": 8.051, "c": 8.77, "beta": 127.35}, "sites": [["Pt", "2a", 0, 0, 0], ["Pt", "4f", 0.25, 0.25, 0.5], ["Ir", "2b", 0, 0.5, 0], ["Te", "4i", 0.2091, 0, 0.6712], ["Te", "4i", 0.293, 0, 0.3334], ["Te", "8j", 0.0455, 0.2538, 0.8365]], "relaxed_in": "r²SCAN+rVV10", "starting_structure": "a guess, made by putting other elements into another crystal's structure, and relaxing or resizing it with learned potentials"}, "ground_state": {"method": "r²SCAN+rVV10", "program": "our DFT code", "energy_above_hull_meV_per_atom": 0, "magnetic_order": "none"}, "notes_on_the_results": {"notes": ["Within 1.5 eV of the Fermi level the density of states, per eV and atom and averaged over about 0.1 eV, is highest (0.78) at −1.40 eV. Within 1.5 eV of the Fermi level it is lowest (0.18) at the Fermi level."]}, "run_times": {"this_property": ["Our DFT code, r²SCAN+rVV10 single point with density of states (12 atoms, 6×6×6 k-mesh, 11×11×11 k-mesh for the density of states): 77 s on 16 vCPUs (AMD EPYC)."]}}